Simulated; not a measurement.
{"property": "nucleation of a metal on a surface: a small cluster, flat against heaped", "metal": "Mo", "atoms": 4, "substrate": "bare α-MoO₃(010)", "series": ["Mo clusters on bare α-MoO₃(010), by the number of atoms", "Clusters of 4 atoms on bare α-MoO₃(010), by the metal", "Clusters of 4 Mo atoms, by the substrate"], "slab": "The slab was cut from the bulk crystal, with one double layer of octahedra, of which the lower Mo and two in three of their O are held. Its cell has 72 atoms. The face's indices are those of the setting Pbnm. The slab is one sheet. A metal can give electrons to this oxide's low empty band. Its energies would then depend more on the cell, the k-mesh and any self-trapping, which weren't tested here.", "method": "Plane-wave PAW DFT, with a dipole correction, a 2×2 k-mesh shifted off Γ and 0.03 eV of Gaussian smearing, from which the energies are extrapolated to none. r²SCAN+rVV10 (cutoff 570 eV) chose the structures. PBEsol (510 eV) and rev-vdW-DF2 (510 eV) relaxed those again wherever they give a value, with no wider search. All are on r²SCAN+rVV10's lattice. HSE06+D3(BJ) (510 eV) gives single points on r²SCAN+rVV10's structures. In the DFT code each final energy had a search for lower electronic states with collinear spins, which doesn't try every magnetic order. There is no spin–orbit, zero-point or thermal term, and no vibrations were calculated. The free atom is in each method's lowest state, which needn't be the real atom's.", "search": "The learned potentials PET-MAD-S v1.6.0 and PET-OMat-S v1.0.0 (with D3) and a third one relaxed 562 random, grown and altered starts, some of them as deep as the lone adatom, and any that split or came within 4.3 Å of its periodic image was dropped. r²SCAN+rVV10 at 450 eV on a 1×1 k-mesh shifted off Γ began to relax 21 of their low structures, and went on with 5, of which 3 had the full settings. A potential also chose some of the relaxations' steps, but every structure here ends on DFT's own forces (at most 0.06 eV/Å, or 0.08 in the other relaxed methods).", "definitions": "A cluster is heaped if an atom sits on top of others, or stands over 1.2 Å above one and clearly further from the slab, so an upright one counts. Any other is called flat, and can be tilted, puckered or even three-dimensional. Either may be a saddle. One under which a bond of the slab has parted counts apart, as reacted. Reactions, alloying and defects weren't searched for. But for their difference, the energies are of the lower of flat and heaped, and a positive binding is a gain.", "known_errors": "This method missed our own marks against measurements. In r²SCAN+rVV10, dimers' binding on metals had a median error of 47% (0.09 eV; always guessing the measured median gives 34%), too strong in 6 of 14, with the right sign in 10 of 11 changes over 0.1 eV. Lone atoms' binding, nearly all on metals, had a median error of 26% (0.53 eV; always guessing the measured median gives 15%), too strong in 21 of 26, with the right sign in 48 of 62 changes over 0.1 eV. Whether the flat cluster of six is the lower gave the observed wetting in 50 of 59 pairs, and wrongly said 'wets' in 9 and 'does not wet' in 0, while guessing that metals alone are wetted gets 50. No nitride, silica or passivated face was among these. A search of twice the effort from another seed, on 25 random pairs of this sort, ended over 0.1 eV lower for 8 of 129 structures and as much higher for 1 (by at most 1.2 eV, or 11% of that one's binding against free atoms). It found 6 forms that the first hadn't, and missed 3. With a denser mesh (and a metal one layer thicker) or a wider sheet, the binding per atom of 12 clusters of four against free atoms moved by at most 0.09 eV (2%). Heaped less flat moved by at most 0.11 eV (10% of its mean size), but for one case whose new search missed the lowest heap, by 2.0 eV.", "doubts": ["Some of these results are doubtful; see the notes after them."], "note": "Its flat form's atoms differ in height by 2.4 Å, so that form isn't a level layer.", "energies_eV": {"heaped less flat, for the whole cluster (positive if flat is lower)": {"r²SCAN+rVV10": -0.85, "PBEsol": -0.82, "rev-vdW-DF2": -0.92, "HSE06+D3(BJ)": -1.1}, "binding per atom, against lone adatoms": {"r²SCAN+rVV10": 0.15, "PBEsol": 0.36, "rev-vdW-DF2": 0.35, "HSE06+D3(BJ)": 0.2}, "binding of the last atom, against a lone adatom": {"r²SCAN+rVV10": -0.22, "PBEsol": 0.01, "rev-vdW-DF2": 0.26}, "energy per atom over the bulk metal": {"r²SCAN+rVV10": 1.02, "PBEsol": 0.92, "rev-vdW-DF2": 0.98}, "binding per atom, against free atoms": {"r²SCAN+rVV10": 4.97, "PBEsol": 6.2, "rev-vdW-DF2": 5.78, "HSE06+D3(BJ)": 4.86}, "binding against two clusters, of 2 and 2 atoms": {"r²SCAN+rVV10": -0.88, "PBEsol": -1.01, "rev-vdW-DF2": -1.07, "HSE06+D3(BJ)": 0.03}}, "agreement_on_the_sign": {"heaped less flat, for the whole cluster (positive if flat is lower)": "all 4 methods agree", "binding per atom, against lone adatoms": "all 4 methods agree"}, "structures_in_r²SCAN+rVV10": {"surface_cell_ang": [[11.04, 0.0], [0.0, 11.71]], "flat": {"shape": "three-dimensional", "raised_atoms": 0, "distances_between_neighbours_ang": [2.4, 2.42, 2.81, 3.13], "each_atom's_nearest_in_the_slab_ang": ["O 1.91, O 1.97, O 2.13", "O 1.98, O 2.03, O 2.12", "O 1.87, O 2.06, O 2.07, O 2.11", "O 2.00, O 2.01"], "heights_over_the_clean_slab's_highest_atom_but_H_ang": [0.03, 0.0, -2.17, 0.25], "largest_move_of_a_slab_atom_but_H_ang": 0.52, "bader_charge_e": 4.93, "atoms'_Hirshfeld_moments_muB": [0.1, 0.0, 0.6, 0.1], "moment_of_the_cell_muB": 0.0, "highest_filled_and_lowest_empty_level_on_the_mesh_from_the_vacuum_eV": [-5.24, -4.96], "binding_within_the_cluster_lifted_off_and_frozen_eV": 4.65, "binding_of_that_frozen_cluster_to_the_slab_eV": 14.37, "distance_to_its_periodic_image_ang": 6.4, "atoms_from_its_middle_ang": ["Mo -2.31 0.48 0.50", "Mo 0.50 0.45 0.47", "Mo 2.75 0.54 -1.70", "Mo -0.94 -1.48 0.73"], "nearest_slab_atoms_ang": ["O 4.48 0.87 -1.05", "O -2.62 0.83 -1.35", "O -2.94 -1.36 0.82", "O 1.06 -1.43 0.76", "O 0.72 0.87 -1.50", "O 2.80 -1.51 -1.80", "O 2.73 2.65 -1.66", "O 0.65 2.56 0.42", "O -2.60 2.59 0.52", "O 2.71 0.70 -3.88", "Mo 0.84 -1.22 -1.26", "Mo -2.76 -1.24 -1.24", "Mo 4.55 -1.22 -0.88", "O -0.96 -1.22 -1.96", "Mo -2.78 2.91 -1.21", "Mo 2.71 2.43 -4.10", "Mo 0.79 3.03 -1.28", "O 0.88 -1.20 -3.50", "O 4.56 -1.18 -3.58", "Mo 2.71 -1.47 -4.10", "O 0.78 -3.16 -1.32", "Mo 4.64 3.03 -1.09", "O -2.78 -3.16 -1.30", "O 4.56 2.61 -3.51", "O 0.86 2.67 -3.45"]}, "heaped": {"shape": "three-dimensional", "raised_atoms": 1, "distances_between_neighbours_ang": [2.36, 2.47, 2.78, 2.78], "each_atom's_nearest_in_the_slab_ang": ["O 2.01, O 2.02, O 2.02, O 2.07", "O 1.97, O 1.98", "O 1.94, O 2.00, O 2.03", "O 1.94, O 2.00, O 2.03"], "heights_over_the_clean_slab's_highest_atom_but_H_ang": [-1.79, 0.27, 0.0, -0.01], "largest_move_of_a_slab_atom_but_H_ang": 0.56, "bader_charge_e": 4.89, "atoms'_Hirshfeld_moments_muB": [0.4, 0.5, 0.1, 0.1], "moment_of_the_cell_muB": 2.0, "highest_filled_and_lowest_empty_level_on_the_mesh_from_the_vacuum_eV": [-4.9, -4.78], "binding_within_the_cluster_lifted_off_and_frozen_eV": 5.28, "binding_of_that_frozen_cluster_to_the_slab_eV": 14.6, "distance_to_its_periodic_image_ang": 8.4, "atoms_from_its_middle_ang": ["Mo 0.01 -2.10 -1.41", "Mo 0.00 -0.95 0.65", "Mo -1.24 1.52 0.38", "Mo 1.23 1.53 0.38"], "nearest_slab_atoms_ang": ["O 1.67 1.87 -1.48", "O -1.70 1.85 -1.47", "O 1.86 -0.31 0.82", "O -1.87 -0.32 0.82", "O -0.01 -4.10 -1.58", "O -2.00 -2.18 -1.59", "O 2.02 -2.16 -1.61", "O 1.63 3.52 0.41", "O -1.64 3.51 0.42", "O -0.01 -0.14 -2.07", "Mo 1.82 -0.15 -1.34", "Mo -1.84 -0.16 -1.33", "O -0.02 -2.13 -3.97", "Mo 1.94 -4.04 -1.01", "Mo -1.99 -4.09 -1.04", "Mo -1.84 3.89 -1.33", "Mo 1.82 3.93 -1.34", "Mo -0.02 -0.40 -4.19"]}}, "states_in_HSE06+D3(BJ)": {"flat": {"moment_of_the_cell_muB": 0.0, "highest_filled_and_lowest_empty_level_on_the_mesh_from_the_vacuum_eV": [-5.47, -4.78]}, "heaped": {"moment_of_the_cell_muB": 2.0, "highest_filled_and_lowest_empty_level_on_the_mesh_from_the_vacuum_eV": [-4.94, -4.58]}, "clean slab": {"band_edges_from_the_vacuum_on_a_2x2_mesh_through_Gamma_eV": [-9.62, -6.35]}, "D3's_part_of_heaped_less_flat_which_can_jump_with_coordination_eV": -0.29}, "lone_adatom": {"binding_against_the_free_atom_eV": {"r²SCAN+rVV10": 4.82, "PBEsol": 5.84, "rev-vdW-DF2": 5.43, "HSE06+D3(BJ)": 4.66}, "in_r²SCAN+rVV10": {"each_atom's_nearest_in_the_slab_ang": ["O 1.80, O 1.90, O 1.96"], "heights_over_the_clean_slab's_highest_atom_but_H_ang": [-0.17], "largest_move_of_a_slab_atom_but_H_ang": 1.22, "bader_charge_e": 2.05, "atoms'_Hirshfeld_moments_muB": [0.9], "moment_of_the_cell_muB": 2.0, "highest_filled_and_lowest_empty_level_on_the_mesh_from_the_vacuum_eV": [-6.28, -5.97]}}, "free_atom's_unpaired_electrons": {"r²SCAN+rVV10": 6.0, "PBEsol": 6.0, "rev-vdW-DF2": 6.0, "HSE06+D3(BJ)": 6.0}, "bulk_metal_cohesive_energy_eV": {"r²SCAN+rVV10": 5.99, "PBEsol": 7.12, "rev-vdW-DF2": 6.76}, "clean_slab_in_r²SCAN+rVV10": {"band_edges_from_the_vacuum_on_a_2x2_mesh_through_Gamma_eV": [-8.91, -6.58]}, "other_runs": "Those of the lone adatom, the clean slab and the other references are in this pair's record of two atoms, and each smaller cluster's in its own.", "notes_on_the_results": {"doubts": ["An atom of the heaped cluster of 3 lies 2.0 Å below the slab's highest atom but H, and so in the surface or a hollow of it.", "An atom of the flat cluster lies 2.2 Å below the slab's highest atom but H, and so in the surface or a hollow of it.", "An atom of the heaped cluster lies 1.8 Å below the slab's highest atom but H, and so in the surface or a hollow of it.", "The lowest cluster of 2 lies at another depth than this size's, by over 1.5 Å. So a binding that counts from such a one includes a change of place, and can be large and of either sign.", "With 4 Mo a learned potential gave a lower structure that came too near its periodic image, such as an endless chain, so a larger cell may hold a lower and longer shape.", "The program questioned the state or energy of the lone adatom in HSE06+D3(BJ) (dispersion_reference_change), the flat cluster in HSE06+D3(BJ) (dispersion_reference_change), the heaped cluster in r²SCAN+rVV10 (unconfirmed_state), the heaped cluster in PBEsol (unconfirmed_state), the heaped cluster in HSE06+D3(BJ) (dispersion_reference_change, lost_charge_order, unconfirmed_state) and the clean slab in HSE06+D3(BJ) (dispersion_reference_change)."]}, "run_times": ["relaxations with a learned potential, and not DFT, 5 runs (76 atoms): 1 to 38 s each on one shared H100.", "search for a cluster's structures on the learned potential PET-MAD-S v1.6.0 (76 atoms): 1,012 s on 8 vCPUs (Intel Xeon).", "search for a cluster's structures on the learned potential PET-OMat-S v1.0.0 (76 atoms): 550 s on 8 vCPUs (Intel Xeon).", "r²SCAN+rVV10 points of a first look at a cluster, in the DFT code, 8 runs (76 atoms): 328 to 702 s each on 8 vCPUs (AMD EPYC, AMD EPYC 9755, Intel Xeon).", "r²SCAN+rVV10 points of a first look at a cluster (first steps chosen on PET-MAD-S v1.6.0, corrected to them), in the DFT code, 6 runs (76 atoms): 252 to 770 s each on 8 vCPUs (AMD EPYC, AMD EPYC 9755, Intel Xeon).", "r²SCAN+rVV10 points of a first look at a cluster (first steps chosen on PET-OMat-S v1.0.0, corrected to them), in the DFT code, 7 runs (76 atoms): 186 to 594 s each on 8 vCPUs (AMD EPYC, AMD EPYC 9755, Intel Xeon).", "r²SCAN+rVV10 points that relax a cluster, in the DFT code, 4 runs (76 atoms): 167 to 903 s each on 8 vCPUs (AMD EPYC, Intel Xeon).", "r²SCAN+rVV10 points that relax a cluster (first steps chosen on PET-MAD-S v1.6.0, corrected to them), in the DFT code (76 atoms): 989 s on 8 vCPUs (AMD EPYC 9755).", "r²SCAN+rVV10 points that relax a cluster, with the search for lower states, in the DFT code, 2 runs (76 atoms): 497 to 873 s each on 16 vCPUs (AMD EPYC, Intel Xeon 6975P-C).", "r²SCAN+rVV10 points that relax a cluster, with the search for lower states (first steps chosen on PET-MAD-S v1.6.0, corrected to them), in the DFT code (76 atoms): 942 s on 16 vCPUs (AMD EPYC).", "search for a cluster's structures at the lone adatom's depth, on the learned potential PET-MAD-S v1.6.0 (76 atoms): 113 s on 16 vCPUs (Intel Xeon).", "search for a cluster's structures at the lone adatom's depth, on the learned potential PET-OMat-S v1.0.0 (76 atoms): 102 s on 16 vCPUs (Intel Xeon).", "PBEsol points that relax a cluster, with the search for lower states, in the DFT code (76 atoms): 394 s on 16 vCPUs (AMD EPYC).", "rev-vdW-DF2 points that relax a cluster, with the search for lower states, in the DFT code (76 atoms): 739 s on 16 vCPUs (Intel Xeon 6975P-C).", "HSE06+D3(BJ) single point of a cluster on its slab, with the search for lower states, in the DFT code, 2 runs (76 atoms): 4,021 to 9,208 s each on 32 vCPUs (AMD EPYC 9755, Intel Xeon).", "r²SCAN+rVV10 single points of a cluster lifted off its slab, with the search for lower states, in the DFT code, 2 runs (4 atoms): 284 to 849 s each on 8 vCPUs (AMD EPYC, Intel Xeon).", "PBEsol points that relax a cluster, with the search for lower states (first steps chosen on PET-MAD-S v1.6.0, corrected to them), in the DFT code (76 atoms): 651 s on 16 vCPUs (AMD EPYC).", "rev-vdW-DF2 points that relax a cluster, with the search for lower states (first steps chosen on PET-MAD-S v1.6.0, corrected to them), in the DFT code (76 atoms): 1,764 s on 16 vCPUs (Intel Xeon)."]}